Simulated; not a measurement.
{"formula": "Ca(AsF6)F", "space_group": "P-1", "property": "elastic stiffness", "method": {"name": "r²SCAN, from the stresses under strains of about 1% with the atoms relaxed, at 0 K", "program": "dft", "known_error": "In our tests of r²SCAN on semiconductors and insulators without moments, the bulk modulus was typically 6% from the measured one (167 crystals), and the shear modulus 4%, mostly too high (57)."}, "notes": ["The constants are the independent ones, in Voigt's notation, with x along a and y in the plane of a and b.", "The first three moduli are a polycrystal's, as Hill's means of Reuss's and Voigt's bounds, and they give the sound speeds and the Debye temperature. The hydrostatic bulk modulus is a single crystal's, in the limit of zero pressure. The minimum conductivity is Cahill's estimate of what vibrations alone would carry in the same solid fully disordered, at high temperature, and isn't the crystal's.", "An elastically stable crystal can still have unstable vibrations.", "The remaining notes are on the crystal's structure and ground state.", "The gap of a halide in r²SCAN is typically 25 to 35% too narrow, by our tests."], "caution": "Some of these results are doubtful; see the notes after them.", "values": {"bulk_modulus_GPa": 43.3, "shear_modulus_GPa": 17.6, "young_modulus_GPa": 46.4, "poisson_ratio": 0.32, "elastically_stable": true, "elastic_constants_GPa": {"C11": 96.0, "C12": 21.8, "C13": 17.9, "C22": 80.6, "C23": 46.2, "C33": 69.7, "C44": 29.1, "C55": 13.2, "C66": 18.5, "C14": -1.1, "C15": 0.3, "C16": -7.2, "C24": 2.1, "C25": 1.2, "C26": -20.4, "C34": -7.7, "C35": -8.0, "C36": -2.7, "C45": -2.7, "C46": 3.5, "C56": -1.5}, "density_g_per_cm3": 3.65, "hydrostatic_bulk_modulus_GPa": 40.1, "bulk_modulus_bounds_GPa": [40.1, 46.5], "shear_modulus_bounds_GPa": [12.3, 22.9], "universal_anisotropy_index": 4.4, "bulk_over_shear_modulus": 2.46, "young_moduli_along_x_y_z_GPa": [88.5, 24.2, 25.8], "linear_compressibilities_along_x_y_z_per_TPa": [8.02, 10.7, 6.33], "longitudinal_sound_speed_km_per_s": 4.27, "transverse_sound_speed_km_per_s": 2.19, "mean_sound_speed_km_per_s": 2.46, "debye_temperature_K": 315, "minimum_lattice_thermal_conductivity_W_per_m_K": 0.89}, "structure": {"cell": {"a": 4.507, "b": 7.399, "c": 7.159, "alpha": 75.01, "beta": 85.72, "gamma": 78.1}, "sites": [["Ca", "2i", 0.2203, 0.1572, 0.3344], ["As", "2i", 0.3224, 0.3141, 0.8113], ["F", "2i", 0.057, 0.1927, 0.9435], ["F", "2i", 0.0772, 0.5324, 0.8036], ["F", "2i", 0.1729, 0.3059, 0.5955], ["F", "2i", 0.2663, 0.9025, 0.593], ["F", "2i", 0.4119, 0.5635, 0.3111], ["F", "2i", 0.4314, 0.9023, 0.1898], ["F", "2i", 0.4622, 0.3114, 0.0337]], "relaxed_in": "r²SCAN", "starting_structure": "a guess, made by putting other elements into another crystal's structure, and relaxing or resizing it with learned potentials"}, "ground_state": {"method": "r²SCAN", "program": "dft", "energy_above_hull_meV_per_atom": 4, "magnetic_order": "none"}, "notes_on_the_results": {"notes": ["The crystal is so anisotropic that its polycrystal's shear modulus, and what follows from that, is only a rough guide."]}, "run_times": {"this_property": ["r²SCAN relaxation in a fixed cell for the elastic constants, 13 runs (18 atoms, 96 k-points): from 10 s (1 step) to 22 s (5 steps) on 16 vCPUs (AMD EPYC), summing to 3.6 min."]}}